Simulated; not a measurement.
{"film": "amorphous InGaZnO₄", "defect": "an oxygen vacancy", "series": "Oxygen vacancies in amorphous InGaZnO₄, from site to site", "method": "Plane-wave PAW DFT in our DFT code, at the one k-point (¼, ¼, ¼) and at the film's own fixed lattice. r²SCAN found the structures, with the middle of a smooth cutoff at 330 eV in the searches and then at 540 eV. HSE06, DD-PBE0 and HISS are single points at those structures, at 510 eV. DD-PBE0 has 1/ε∞ = 0.276 of exact exchange, by the film's calculated ε∞, and HISS is a double range-separated hybrid. An even number of electrons was relaxed without spin, and then tested for a lower magnetic state in r²SCAN, but in the hybrids only at saddles with a narrow gap. \"HSE06, relaxed\" is no single point, but has each structure converged again in HSE06. At each charge DFT relaxed starting structures about the site, and for a full shell that stayed there a learned potential proposed more. The lowest form at the site was taken, which needn't be the lowest in the cell. Where hops were searched, it then settled, step by step, into any lower minimum that it reaches with its electrons kept, either over less than 0.2 eV or, if that minimum is no hop away, by a way no higher than its lowest hop. Values are for the settled form unless they say otherwise. A vacancy lies at that O site of the perfect film which is left over when all O are matched to those by the least movement, so it can move while trapped electrons stay on some of the same metals. An ionised one often settles at another site, and its main level then includes that move. Annealing, which wasn't done, would let an ionised one find lower sites and the glass close up further about it, and so raise its levels. A hop moves an O or H by over 1.5 Å to another site, or changes what an H is bonded to. It keeps any trapped electrons at every minimum and saddle on its way, and in r²SCAN has a barrier back of at least 0.15 eV. Its barrier is r²SCAN's highest saddle over the start, with no zero-point energy or correction for images. Where it has several, those within 0.1 eV of that one were tested too, and some lower ones, as where its prefactor is large. Its rate adds the waiting time over any of them that lengthens the wait by a quarter or more in some method. An untested one may still be the slowest. A rate is along that one way, and counts no time in any minimum but the start. A hop's end may fall further. A single hop may be undone, so these aren't the activation energies of diffusion. Climbing-image nudged elastic bands (NEBs) ran towards the likeliest neighbouring minima. A saddle was sought at each hump, and any that converged was relaxed down both sides, until saddles, or NEBs with no hump, joined the two ends, or a few rounds had run. The lowest hops found are given, with each sort of end in turn. Rates are from harmonic transition-state theory with quantum modes and no thermal expansion, times Skodje and Truhlar's tunnelling factor for a parabolic barrier. A prefactor is one saddle's rate divided by exp(−barrier/kT), so it includes the zero-point energy, which the barrier leaves out. Every method's rate has r²SCAN's prefactor, in which any other mode within 15 cm⁻¹ of zero counts as 15. The modes are the whole cell's, at the lower cutoff. Structures and charges are r²SCAN's. In, Ga and Zn count as bonded to O within 2.65, 2.35 and 2.5 Å, and to H within 2.45, 2.2 and 2.25. A bond to O is broken or made if it passes that by 0.15 Å on both sides. Coordinates are in Å from the O, the vacant site, the H or the middle of two H.", "film's_making": "The film is modelled by 8 cubic, periodic and stoichiometric cells of 168 atoms, with no surface and no hydrogen of their own. A learned potential cooled each from a melt, at 10 K/ps from 1,900 to 700 K, at no pressure. r²SCAN relaxed the cells to zero pressure, though a cube keeps a shear stress of about 1 GPa, and aged them: it put a vacancy (neutral, and +2) or a proton at each O, or a hydride beside each metal atom, relaxed, undid that and relaxed again, and kept any form that was over 0.04 eV lower with no O–O or metal–metal bond. A wider search can still find lower ones. A sputtered or ALD film isn't made so, and its structure may differ.", "known_errors": "At 34 sites r²SCAN's search was repeated with twice the effort and another seed. Of their 50 lowest barriers, 37 stayed within 0.05 eV. The rest moved by a median of 24%, and three several-fold, mostly as the defect began in another form. At the full cutoff and with opposite finite differences, 12 hops' r²SCAN prefactors moved by 0.08 of a decade (root mean square; 20%), but the harmonic approximation itself wasn't tested. Converged again in cells eight times as large, in r²SCAN at the lower cutoff, 61 barriers moved by 0.10 eV (root mean square; 12% of their mean), and most where the defect rearranges the film widely. Nine more had saddles whose filled level lay over r²SCAN's conduction edge or within 0.3 eV of it, and at least four of those ionised. Even with their electrons kept at the defect, the nine fell by 25% on average (17% in HSE06 at those structures), and two by over 75%. At the same structures, 31 r²SCAN barriers differed in VASP by 0.05 eV (root mean square; 6%). Against the RPA at the same structures, 36 barriers of defects with H were on average 12% lower in r²SCAN, and 7 to 8% in HSE06 and DD-PBE0, while HISS's scattered by 12%. For 24 of bare vacancies, the root mean square difference was 5% in HSE06 and DD-PBE0, 10% in r²SCAN and 14% in HISS. ", "lab_check": "We found no measured barrier or rate that is known to be this defect's, so these values are unchecked. Models of films' anneals and transistors' drift that were built on like calculations have missed their tests against measurements.", "cell": {"atoms": "In24 Ga24 Zn24 O96", "side_Å": 12.85, "film's_density_g/cm³": 5.84}, "site": "cell 7, site 117 (InGaZn), an O that was chosen at random, apart from its cell's others", "charges": [{"charge": "+2", "start": {"vacant_O_site_in_the_perfect_film": {"its_metals_(and_how_many_O_each_has)": "Ga at 1.82 Å (4 O), Zn at 2.01 Å (4 O), In at 2.11 Å (5 O)", "Bader_charge_e": -1.3, "electron's_potential_energy_over_the_mean_at_O_eV": -0.24}}, "search": "12 relaxations at neighbouring places, 33 NEBs and 32 saddles", "hops": [{"hop": "the vacancy moves", "saddles_on_the_way": 3, "at_the_highest": "a rearrangement on the way", "film's_change": {"furthest_move": "O by 1.90 Å", "move_over_0.5_Å": "11 O, 3 In, 2 Zn and 2 Ga", "bonds_broken": "4 In–O, 1 Ga–O and 3 Zn–O", "bonds_made": "6 In–O, 2 Ga–O and 3 Zn–O"}, "saddle": {"its_unstable_mode_moves_most": "In", "moving_O's_metals": "Ga at 1.84 Å (4 O), In at 2.13 Å (5 O), In at 2.49 Å (6 O)", "atoms_within_3.5_Å_of_the_moving_O_xyz": "O 0.00 0.00 0.00; Ga 1.31 -0.89 0.93; In 0.04 2.01 0.70; In -2.40 0.02 -0.66; O 2.61 0.44 0.65; O -1.25 0.51 -2.40; O -2.07 1.77 0.51; In 0.68 1.16 -2.58; O 0.42 -1.49 2.53; O 0.70 2.75 -1.33; In -1.32 -2.47 1.66; O -2.90 -1.16 1.00; O 2.32 -2.42 0.50; O -2.12 -2.05 -1.73", "imaginary_wavenumber_cm⁻¹": 77}, "end": {"metals_about_the_emptied_site": "GaZn2"}, "end_over_the_start_eV": {"r²SCAN": -0.1, "HSE06": 0.03, "DD-PBE0": 0.07, "HISS": 0.22, "HSE06, relaxed": 0.03}, "barrier_eV": {"r²SCAN": 0.58, "HSE06": 0.63, "DD-PBE0": 0.64, "HISS": 0.7, "HSE06, relaxed": 0.64}, "barrier's_range_across_methods": {"eV": 0.12, "percent_of_their_mean": 19}, "zero-point_change_eV": -0.02, "other_saddles_that_slow_it": [{"over_r²SCAN's_highest_eV": {"r²SCAN": -0.09, "HSE06": 0.02, "DD-PBE0": 0.03, "HISS": 0.1}, "imaginary_wavenumber_cm⁻¹": 80, "zero-point_change_eV": -0.07, "prefactor_THz": {"100 °C": 410.0, "250 °C": 320.0, "400 °C": 290.0}}], "rates": {"100 °C": {"prefactor_THz": 8.6, "log10_of_the_rate_per_second": {"r²SCAN": 5.1, "HSE06": 4.4, "DD-PBE0": 4.2, "HISS": 3.3, "HSE06, relaxed": 4.2}, "range_in_decades": 1.8}, "250 °C": {"prefactor_THz": 8.0, "log10_of_the_rate_per_second": {"r²SCAN": 7.3, "HSE06": 6.8, "DD-PBE0": 6.7, "HISS": 6.1, "HSE06, relaxed": 6.7}, "range_in_decades": 1.3}, "400 °C": {"prefactor_THz": 7.8, "log10_of_the_rate_per_second": {"r²SCAN": 8.6, "HSE06": 8.1, "DD-PBE0": 8.0, "HISS": 7.6, "HSE06, relaxed": 8.1}, "range_in_decades": 1.0}}, "notes": ["Its rates count the other saddle given too, while the barrier and the prefactor beside them are those of r²SCAN's highest alone. A height over it is from single points at both saddles, as the search left them, with spin tested only at a narrow gap. Relaxed HSE06 takes HSE06's."]}, {"hop": "the vacancy moves", "saddles_on_the_way": 5, "at_the_highest": "a rearrangement on the way", "film's_change": {"furthest_move": "O by 2.47 Å", "move_over_0.5_Å": "12 O, 4 Ga, 2 In and 6 Zn", "bonds_broken": "3 In–O, 3 Ga–O and 9 Zn–O", "bonds_made": "4 In–O, 4 Ga–O and 6 Zn–O"}, "saddle": {"its_unstable_mode_moves_most": "Zn", "moving_O's_metals": "Ga at 1.90 Å (5 O), Zn at 2.00 Å (4 O), In at 2.08 Å (5 O)", "atoms_within_3.5_Å_of_the_moving_O_xyz": "O 0.00 0.00 0.00; Ga -1.72 0.65 0.47; Zn -0.58 -1.48 -1.22; In 1.07 1.11 1.40; O -2.26 -0.51 -1.24; Zn 0.82 1.95 -1.60; O -0.96 1.70 2.01; O 2.42 0.99 -1.22; Zn 1.53 -2.25 1.00; O 1.08 2.79 0.16; O -2.52 -0.70 1.54; O 1.15 -2.14 -1.84; O 0.61 -0.18 3.17; O -2.55 2.04 -0.45; O 3.09 -1.32 0.42", "imaginary_wavenumber_cm⁻¹": 63}, "end": {"metals_about_the_emptied_site": "Ga2Zn"}, "end_over_the_start_eV": {"r²SCAN": -0.42, "HSE06": -0.4, "DD-PBE0": -0.4, "HISS": -0.45, "HSE06, relaxed": -0.38}, "barrier_eV": {"r²SCAN": 0.72, "HSE06": 0.84, "DD-PBE0": 0.88, "HISS": 0.96, "HSE06, relaxed": 0.84}, "barrier's_range_across_methods": {"eV": 0.24, "percent_of_their_mean": 28}, "zero-point_change_eV": -0.08, "other_saddles_that_slow_it": [{"over_r²SCAN's_highest_eV": {"r²SCAN": -0.1, "HSE06": -0.15, "DD-PBE0": -0.18, "HISS": -0.23}, "imaginary_wavenumber_cm⁻¹": 78, "zero-point_change_eV": -0.04, "prefactor_THz": {"100 °C": 69.0, "250 °C": 66.0, "400 °C": 66.0}}, {"over_r²SCAN's_highest_eV": {"r²SCAN": -0.14, "HSE06": -0.21, "DD-PBE0": -0.23, "HISS": -0.26}, "imaginary_wavenumber_cm⁻¹": 77, "zero-point_change_eV": -0.02, "prefactor_THz": {"100 °C": 8.6, "250 °C": 8.0, "400 °C": 7.8}}, {"over_r²SCAN's_highest_eV": {"r²SCAN": -0.38, "HSE06": -0.34, "DD-PBE0": -0.34, "HISS": -0.25}, "imaginary_wavenumber_cm⁻¹": 85, "zero-point_change_eV": -0.09, "prefactor_THz": {"100 °C": 93.0, "250 °C": 64.0, "400 °C": 55.0}}], "rates": {"100 °C": {"prefactor_THz": 1800.0, "log10_of_the_rate_per_second": {"r²SCAN": 4.9, "HSE06": 3.7, "DD-PBE0": 3.3, "HISS": 2.3, "HSE06, relaxed": 3.7}, "range_in_decades": 2.6}, "250 °C": {"prefactor_THz": 1400.0, "log10_of_the_rate_per_second": {"r²SCAN": 7.2, "HSE06": 6.5, "DD-PBE0": 6.3, "HISS": 5.7, "HSE06, relaxed": 6.5}, "range_in_decades": 1.5}, "400 °C": {"prefactor_THz": 1300.0, "log10_of_the_rate_per_second": {"r²SCAN": 8.5, "HSE06": 8.0, "DD-PBE0": 7.9, "HISS": 7.4, "HSE06, relaxed": 7.9}, "range_in_decades": 1.1}}, "notes": ["Its prefactor is unusually large, as the modes are much softer at the saddle. The harmonic rate may be too high.", "Its rates count the other saddles given too, while the barrier and the prefactor beside them are those of r²SCAN's highest alone. A height over it is from single points at both saddles, as the search left them, with spin tested only at a narrow gap. Relaxed HSE06 takes HSE06's."]}, {"hop": "the vacancy moves", "saddles_on_the_way": 3, "film's_change": {"furthest_move": "O by 1.55 Å", "move_over_0.5_Å": "12 O, 2 Ga, 2 Zn and 2 In", "bonds_broken": "3 In–O, 3 Ga–O and 3 Zn–O", "bonds_made": "5 In–O, 3 Ga–O and 4 Zn–O"}, "saddle": {"its_unstable_mode_moves_most": "O", "moving_O's_metals": "Zn at 1.94 Å (4 O), In at 1.98 Å (4 O)", "atoms_within_3.5_Å_of_the_moving_O_xyz": "O 0.00 0.00 0.00; Zn 1.89 -0.35 0.24; In -1.00 1.64 0.45; Zn -0.44 -0.74 -2.45; O -1.50 -1.86 -1.28; O 2.33 0.05 -1.62; Zn -0.28 -2.85 -0.14; O 1.60 -2.37 -0.33; O -2.91 0.84 0.89; Zn 1.57 1.67 -2.35; In -3.19 -0.99 -0.31", "imaginary_wavenumber_cm⁻¹": 149}, "end": {"metals_about_the_emptied_site": "InZn2"}, "end_over_the_start_eV": {"r²SCAN": -1.08, "HSE06": -0.99, "DD-PBE0": -0.97, "HISS": -0.92, "HSE06, relaxed": -0.98}, "barrier_eV": {"r²SCAN": 1.05, "HSE06": 1.18, "DD-PBE0": 1.2, "HISS": 1.27, "HSE06, relaxed": 1.18}, "barrier's_range_across_methods": {"eV": 0.22, "percent_of_their_mean": 19}, "zero-point_change_eV": -0.04, "rates": {"100 °C": {"prefactor_THz": 37.0, "log10_of_the_rate_per_second": {"r²SCAN": -0.7, "HSE06": -2.4, "DD-PBE0": -2.7, "HISS": -3.6, "HSE06, relaxed": -2.4}, "range_in_decades": 2.9}, "250 °C": {"prefactor_THz": 34.0, "log10_of_the_rate_per_second": {"r²SCAN": 3.4, "HSE06": 2.1, "DD-PBE0": 1.9, "HISS": 1.3, "HSE06, relaxed": 2.2}, "range_in_decades": 2.1}, "400 °C": {"prefactor_THz": 33.0, "log10_of_the_rate_per_second": {"r²SCAN": 5.6, "HSE06": 4.7, "DD-PBE0": 4.5, "HISS": 4.0, "HSE06, relaxed": 4.7}, "range_in_decades": 1.6}}}]}, {"charge": "0", "start": {"vacant_O_site_in_the_perfect_film": {"its_metals_(and_how_many_O_each_has)": "Ga at 1.82 Å (4 O), Zn at 2.01 Å (4 O), In at 2.11 Å (5 O)", "Bader_charge_e": -1.3, "electron's_potential_energy_over_the_mean_at_O_eV": -0.24}, "trapped_electrons": {"of_the_highest_filled_level": "Ga with 3 O has 8% (and gains 0.61 e), In with 3 O has 7% (and gains 0.58 e)", "closest_of_those_metals": "Ga–In at 2.66 Å, against 3.28 in the perfect film"}}, "search": "13 relaxations at neighbouring places, 22 NEBs and 22 saddles", "ionising": "It can give electrons to the conduction band. In r²SCAN the lowest such way found has its top 0.57 eV over the start. That is only an upper bound, and has no rate, since the band lies well over its true edge at this k-point. That way is lower than any hop that was found at this charge, so in r²SCAN it would probably ionise first.", "hops": [{"hop": "the vacancy moves", "saddles_on_the_way": 2, "film's_change": {"furthest_move": "O by 3.09 Å", "move_over_0.5_Å": "1 O and 2 Zn", "bonds_broken": "5 Zn–O", "bonds_made": "1 Ga–O and 5 Zn–O"}, "saddle": {"its_unstable_mode_moves_most": "O", "moving_O's_metals": "Zn at 1.94 Å (4 O), In at 1.99 Å (4 O)", "atoms_within_3.5_Å_of_the_moving_O_xyz": "O 0.00 0.00 0.00; Zn 1.91 -0.29 0.19; In -0.98 1.70 0.35; Zn -0.41 -0.64 -2.52; O -1.48 -1.78 -1.39; Zn -0.27 -2.71 -0.19; Ga 0.12 -0.34 2.80; O 2.33 0.15 -1.67; O 1.64 -2.31 -0.47; O -2.91 0.92 0.78; In -3.17 -0.92 -0.41; Zn 1.57 1.75 -2.43", "imaginary_wavenumber_cm⁻¹": 270}, "end": {"trapped_electrons": {"of_the_highest_filled_level": "In with 3 O has 34% (and gains 0.92 e)"}, "metals_about_the_emptied_site": "InZn2"}, "end_over_the_start_eV": {"r²SCAN": -0.68, "HSE06": -0.7, "DD-PBE0": -0.68, "HISS": -0.63, "HSE06, relaxed": -0.67}, "barrier_eV": {"r²SCAN": 1.59, "HSE06": 1.8, "DD-PBE0": 1.92, "HISS": 2.2, "HSE06, relaxed": 1.81}, "barrier's_range_across_methods": {"eV": 0.61, "percent_of_their_mean": 33}, "zero-point_change_eV": -0.02, "rates": {"100 °C": {"prefactor_THz": 8.4, "log10_of_the_rate_per_second": {"DD-PBE0": -13.0}}, "250 °C": {"prefactor_THz": 8.1, "log10_of_the_rate_per_second": {"DD-PBE0": -5.6}}, "400 °C": {"prefactor_THz": 7.9, "log10_of_the_rate_per_second": {"DD-PBE0": -1.5}}}, "notes": ["At the saddle, in r²SCAN, HSE06, HISS and relaxed HSE06, the highest filled level lies over the conduction edge or within 0.3 eV of it, so in a larger cell the band may take its electrons."]}]}], "note_on_the_runs": "A run of rough relaxations has up to four, with the time of all and the steps of the longest.", "run_times": ["rough r²SCAN relaxations of a search, in our DFT code, 7 runs (167 atoms): 51 to 417 s each on 8 vCPUs (AMD EPYC).", "rough r²SCAN bands, with their saddles and descents, in our DFT code, 55 runs (167 atoms): 98 to 1,803 s each on 8 vCPUs (AMD EPYC, Intel Xeon).", "r²SCAN saddle search and single point, in our DFT code, 5 runs (167 atoms): 223 to 450 s each on 8 vCPUs (AMD EPYC).", "single points in HSE06, DD-PBE0, HISS, with the search for lower states, in our DFT code, 8 runs (167 atoms): 36 to 146 s each on one H200.", "HSE06 saddle search and single point, in our DFT code, 4 runs (167 atoms): 28 to 32 s each on one H200.", "r²SCAN relaxation and single point, in our DFT code, 4 runs (167 atoms): 208 to 268 s each on 8 vCPUs (AMD EPYC).", "HSE06 relaxation and single point, in our DFT code, 4 runs (167 atoms): 20 to 28 s each on one H200.", "the whole cell's rough r²SCAN force constants, by finite differences, in our DFT code, 6 runs (167 atoms): 142 to 189 s each on one H200.", "the whole cell's rough r²SCAN force constants, by finite differences, in our DFT code, 3 runs (167 atoms): 169 to 212 s each on one H100.", "single points in r²SCAN, HSE06, DD-PBE0, HISS, with the search for lower states, in our DFT code, 5 runs (167 atoms): 41 to 67 s each on one H100."]}